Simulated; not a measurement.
{"formula": "Fr3OI", "space_group": "P6_3/mmc", "property": "orbital make-up of the electronic states", "method": {"name": "r²SCAN+rVV10, with Löwdin's projections of the states", "program": "our DFT code", "known_error": "In our tests on 61 crystals, our DFT code and VASP agreed within 0.05 eV on a centre and 1 point on a share nine times in ten, but another choice of orbitals often changes a share by 10 to 60% of itself, and typically moves a centre by 0.1 eV, or by 0.3 for an early metal's d and 0.7 for a metal's p."}, "notes": ["Our DFT code projects the states on free atoms' orbitals, made orthogonal by Löwdin's method, and our own script averages over energy, so counts and shares are approximate.", "A shell's centre is the mean energy of the middle 80% of its filled states, over all its element's atoms, and its marks are the means around their 10% and 90% points. Its count includes its share of the bonds, so a formally empty shell has one too.", "What a shell has below the lowest energy that is counted, as in the 2s bands of N, O and F, is left out, so its count can be short.", "Energies are from the valence-band top, and states are counted down to −12 eV. A shell may have gaps between its marks, so its centre is a mean and needn't be a level. Weight in a distant band can pull a mark far out, and the centre too.", "The shares of the highest filled and the lowest empty state are means over any states that are degenerate with them. Those within 0.3 eV can differ, since a flatter band nearby can outweigh that state.", "These states are calculated without spin–orbit coupling, which would split I 5p.", "The remaining notes are on the crystal's structure and ground state.", "Nearly all the compounds of Fr from which the hull is built are copies of like elements' compounds, so a missing competing phase is likelier than usual.", "The gap in r²SCAN+rVV10 is typically 20 to 30% too narrow, by our tests."], "caution": "Some of these results are doubtful; see the notes after them.", "structure": {"cell": {"a": 8.153, "c": 7.172}, "sites": [["Fr", "6h", 0.8413, 0.6826, 0.25], ["O", "2a", 0, 0, 0], ["I", "2c", "1/3", "2/3", 0.25]], "relaxed_in": "r²SCAN+rVV10", "starting_structure": "a guess, made by putting other elements into another crystal's structure, with its cell estimated from like compounds, by learned potentials and a fit to DFT's volumes"}, "values": {"filled_shells": {"O 2p": {"electrons_per_atom": 5.4, "centre_eV": -0.15, "lower_mark_eV": -1.3, "upper_mark_eV": 0.0}, "I 5p": {"electrons_per_atom": 5.7, "centre_eV": -2.71, "lower_mark_eV": -2.9, "upper_mark_eV": -2.6}}, "shares_within_0.3_eV_of_the_valence_band_top_percent": {"O 2p": 86, "I 5p": 1, "the rest": 13}, "shares_within_0.3_eV_of_the_conduction_band_bottom_percent": {"I 5p": 1, "O 2p": 1, "the rest": 97}, "shares_of_the_highest_filled_state_percent": {"O 2p": 84, "the rest": 15}, "shares_of_the_lowest_empty_state_percent": {"the rest": 100}}, "ground_state": {"method": "r²SCAN+rVV10", "program": "our DFT code", "energy_above_hull_meV_per_atom": 0, "magnetic_order": "none"}, "notes_on_the_results": {"notes": ["The rest of the states lies in shells that aren't named, such as most elements' outer s, or in no orbital, as between the atoms. At the conduction-band bottom it is so large that the named shells are a poor description. Most metals' empty p shells aren't projected on, so their neighbours' counts and shares take in part of that weight.", "The remaining notes are on the crystal's structure and ground state.", "Rough estimates put some other structures of this formula higher. They rest partly on a stored DFT result in our DFT code's r²SCAN, shifted by a fit to the scale of our DFT code's r²SCAN+rVV10, and partly on a structure that a learned potential relaxed, and DFT didn't."]}, "run_times": {"this_property": ["Our DFT code, r²SCAN+rVV10 single point with density of states (10 atoms, 4×4×4 k-mesh, 8×8×8 k-mesh for the density of states): 27 s on 16 vCPUs (Intel Xeon)."]}}